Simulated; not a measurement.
{"series": "Core-level shifts of S in wurtzite ZnO", "what_changes": "its site, its partner and the charge", "about": "These values are gathered from the members' own records, and the series may have further members that aren't given here. A pair of members is compared in the methods that have both. The methods disagree on it if two put it in opposite orders, each by more than any stated margin, and it's otherwise too close to tell if one is within that margin. Signs are counted likewise. A percentage is null where the mean size is within the margin. Agreement between methods doesn't show that they're right.", "quantities": [{"quantity": "its S 2p shift, against the line of S_O(0) in the same crystal, in eV", "methods_and_checks": ["Each is a ΔSCF shift in VASP, with a whole core hole, on r²SCAN's structure in a cell of 140 sites, and is positive for a higher binding energy. A small v is a vacancy. This method missed its lab check: r²SCAN's shifts of hosts' atoms were a mean 56% off those measured for the same bonds at surfaces, at interfaces and in films, mostly too large at charged defects and too small at neutral ones, and its shifts of guests were 89% off. That of Si–H in silicon had the wrong sign, and no metal's line was checked. In our tests on a few gas molecules, the frozen core of this PAW file for S made S 2p shifts about 6% larger than all-electron ΔSCF's in PySCF."], "members": [{"member": "Ag_Zn–S_O(+3)", "note": "The S has 2 O at 1.62 Å, 1 Ag at 2.32 Å and 1 Zn at 2.71 Å.", "r²SCAN": 5.27, "HSE06": 5.56, "PBEsol": 4.95}, {"member": "Ag_Zn–S_O(-1)", "note": "The S has 3 Zn at 2.22 to 2.23 Å and 1 Ag at 2.45 Å.", "r²SCAN": -0.69, "HSE06": -0.71, "PBEsol": -0.64}, {"member": "F_O–S_O(+1)", "note": "The S has 4 Zn at 2.22 to 2.25 Å.", "r²SCAN": 0.51, "HSE06": 0.52, "PBEsol": 0.48}, {"member": "Li_Zn–S_O(-1)", "note": "The S has 3 Zn at 2.22 to 2.23 Å and 1 Li at 2.27 Å.", "r²SCAN": -0.9, "HSE06": -0.92, "PBEsol": -0.85}, {"member": "N_O–S_O(-1)", "note": "The S has 4 Zn at 2.22 to 2.27 Å.", "r²SCAN": -0.48, "HSE06": -0.5, "PBEsol": -0.45}, {"member": "Na_Zn–S_O(+1)", "note": "The S has 1 O at 1.73 Å, 2 Zn at 2.29 Å and 1 Na at 2.68 Å.", "r²SCAN": 2.0, "HSE06": 2.22, "PBEsol": 1.84}, {"member": "Na_Zn–S_O(+3)", "note": "The S has 2 O at 1.63 Å, 1 Zn at 2.38 Å and 1 Na at 2.65 Å.", "r²SCAN": 5.02, "HSE06": 5.33, "PBEsol": 4.67}, {"member": "S_O–H_i(+1)", "note": "The S has 4 Zn at 2.22 to 2.31 Å.", "r²SCAN": 0.7, "HSE06": 0.73, "PBEsol": 0.67}, {"member": "S_O–Li_i(+1)", "note": "The S has 4 Zn at 2.25 to 2.27 Å and 1 Li at 2.57 Å.", "r²SCAN": 0.55, "HSE06": 0.57, "PBEsol": 0.52}, {"member": "S_O–S_O(+2)", "note": "The S has 1 S at 2.16 Å and 4 Zn at 2.33 to 2.74 Å. With the hole the lowest empty level lies only 0.13 eV in r²SCAN above the highest filled one, at this k-point, and the far atoms feel only part of the charge that they do of a hole in the perfect crystal (51% in r²SCAN). So some charge may have fallen towards that hole, or another final state may lie close by, and this shift is less sure.", "r²SCAN": 2.37, "HSE06": 2.71}, {"member": "S_O–Sn_Zn(+2)", "note": "The S has 3 Zn at 2.28 to 2.29 Å and 1 Sn at 2.41 Å.", "r²SCAN": 1.33, "HSE06": 1.4, "PBEsol": 1.26}, {"member": "S_O–Zn_i(+2)", "note": "The S has 5 Zn at 2.28 to 2.40 Å.", "r²SCAN": 1.26, "HSE06": 1.33, "PBEsol": 1.2}, {"member": "S_O–v_O(+2)", "note": "The S has 4 Zn at 2.21 to 2.28 Å.", "r²SCAN": 1.03, "HSE06": 1.08, "PBEsol": 0.98}, {"member": "S_O–v_O(0)", "note": "The S has 4 Zn at 2.24 to 2.27 Å.", "r²SCAN": -0.01, "HSE06": -0.02, "PBEsol": 0.0}, {"member": "S_O–v_Zn(-2)", "note": "The S has 3 Zn at 2.24 to 2.25 Å.", "r²SCAN": -1.3, "HSE06": -1.34, "PBEsol": -1.23}, {"member": "S_O–v_Zn(0)", "note": "The S has 1 O at 1.76 Å and 2 Zn at 2.36 Å.", "r²SCAN": 1.51, "HSE06": 1.74, "PBEsol": 1.39}], "agreement": {"margin": 0.1, "all methods": {"on_each_member's_sign": {"agree": 15, "disagree": 0, "too_close_to_tell": 1}, "on_each_pair's_order": {"agree": 118, "disagree": 0, "too_close_to_tell": 2}}, "HSE06 against r²SCAN": {"on_each_member's_sign": {"agree": 15, "disagree": 0, "too_close_to_tell": 1}, "on_each_pair's_order": {"agree": 118, "disagree": 0, "too_close_to_tell": 2}, "mean_difference": 0.0956, "mean_absolute_difference_as_percent_of_the_mean_size": 7.0, "mean_absolute_difference_in_changes_between_members_as_percent_of_their_mean_size": 7.1}, "PBEsol against r²SCAN": {"on_each_member's_sign": {"agree": 14, "disagree": 0, "too_close_to_tell": 1}, "on_each_pair's_order": {"agree": 103, "disagree": 0, "too_close_to_tell": 2}, "mean_difference": -0.0673, "mean_absolute_difference_as_percent_of_the_mean_size": 6.3, "mean_absolute_difference_in_changes_between_members_as_percent_of_their_mean_size": 6.5}}}]}